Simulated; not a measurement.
{"formula": "LaCu9Al4", "space_group": "I4/mcm", "property": "Bader charges", "method": {"name": "r²SCAN, with Bader's analysis of the density", "program": "our DFT code", "known_error": "In our tests on over 100 crystals, our DFT code's and VASP's mean charges of an element differed by 0.01 e in the median, and by about 0.3 e at most, in perchlorates, where our DFT code's match a calculation with all the electrons."}, "notes": ["Sites are numbered by element in the order of the structure's list, and are given only where an element's atoms differ by 0.05 e or more.", "A Bader charge is not an oxidation state: in a salt it's usually smaller, and in an alloy it also counts how the atoms share the space.", "Our own script averages the atoms' charges, and gives any maximum of the density on a bond between two like atoms of a non-metal or metalloid to those atoms.", "Electrons between the atoms, as in an electride, count as an atom's unless the density has a maximum there."], "structure": {"cell": {"a": 8.279, "c": 11.652}, "sites": [["La", "4a", 0, 0, 0.25], ["Cu", "4d", 0, 0.5, 0], ["Cu", "16k", 0.0597, 0.2045, 0], ["Cu", "16l", 0.1149, 0.6149, 0.3216], ["Al", "16l", 0.181, 0.681, 0.1201]], "relaxed_in": "r²SCAN", "starting_structure": "a guess, made by putting other elements into another crystal's structure, and relaxing or resizing it with learned potentials"}, "values": {"mean_charges_e": {"La": 1.56, "Cu": -0.8, "Al": 1.42}, "charges_of_unlike_sites_e": {"Cu1": -0.72, "Cu2": -0.75, "Cu3": -0.88}, "mean_basin_volumes_Å3": {"La": 21.9, "Cu": 15.8, "Al": 8.8}}, "ground_state": {"method": "r²SCAN", "program": "our DFT code", "energy_above_hull_meV_per_atom": 0, "magnetic_order": "none"}, "run_times": {"this_property": ["Our DFT code, r²SCAN single point with Bader charges (28 atoms, 6×6×6 k-mesh): 35 s on 16 vCPUs (Intel Xeon)."]}}